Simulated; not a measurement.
{"property": "segregation of a dopant, solute or vacancy to a planar fault", "host": "CdS", "host_structure": "wurtzite", "fault": "I2 stacking fault on (0 0 0 1)", "guest": "Li on a site of Cd, at a charge of −1", "series": ["Guests on sites of Cd at the I2 stacking fault on (0 0 0 1) in wurtzite CdS"], "definition": "A segregation energy is that of the cell with the guest at a site, less that with it at the reference, 13.1 Å from the fault's middle. A negative one means that the fault binds the guest. The cell has a uniform background of opposite charge, and no free carriers. The record is for this charge alone, which needn't be the stable one. The fault is polar: in r²SCAN an electron's potential energy steps by −0.079 eV across it, as the height rises towards the cation face. So a negative guest lies 0.079 eV higher anywhere below the fault, until free carriers screen the step. Its energies are shifted to count from the crystal on the other side, with the repeated cell's own field taken out. Every method takes r²SCAN's step, so they agree more than they otherwise would.", "method": "r²SCAN, with plane waves and PAW, in a fixed periodic cell of 192 sites, in which the faults lie 27 Å apart and the guest 14.4 Å from its images. The learned potential PET-MAD, which knows no charge, relaxed 20 starts, with the guest or its neighbours pushed off each site. r²SCAN relaxed every atom, from each ideal site, shaken and without symmetry. The plane waves faded out smoothly about a cutoff of 390 eV, with Gaussian smearing of 0.01 eV, and energies are taken to zero width. The k-mesh was 2×2×1, shifted off Γ. The DFT code's search for lower electronic states ran on each final structure, and included magnetic ones. HSE06 and PBEsol repeated the main sites as single points on r²SCAN's structures, at 300 and 300 eV. The structures were scaled by 0.991 for PBEsol, which brings the pure host to that functional's own volume. There is no spin–orbit coupling, and no vibration or temperature. Neighbours are listed out to 3.10 Å, or to 1.22 times the nearest one's distance if that is more.", "known_errors": "No segregation energy has been checked against a measurement. Wider or longer cells moved ten guests' energies by 0.003 eV (3%) on average, and at most by 0.019. A search with about three times the starts, and harder shakes, changed one of 32 cases drawn at random by over 0.01 eV: an interstitial H, by 0.08. None of those guests had a lone pair.", "segregation_energy_on_the_site_nearest_the_fault's_middle_eV": {"r2SCAN": 0.035, "HSE06": 0.036, "PBEsol": 0.035}, "agreement": "The methods agree on the sign. They span 0.001, or 3% of their mean size.", "lowest_site_near_the_fault": {"height_ang": 3.8, "segregation_energy_eV": {"r2SCAN": 0.007, "HSE06": 0.008, "PBEsol": 0.009}}, "sites": [{"height_ang": 0.42, "segregation_energy_eV": {"r2SCAN": 0.035, "HSE06": 0.036, "PBEsol": 0.035}, "r2SCAN": {"without_the_guest": {"stacking": "cubic", "neighbours_ang": "3 S at 2.545, 1 S at 2.550", "bader_charge_e": 0.94}, "neighbours_ang": "4 S at 2.449", "move_off_the_site_ang": 0.01, "bader_charge_e": 0.89, "gap_on_a_mesh_that_misses_the_band_edges_eV": 2.09}}, {"height_ang": -2.97, "segregation_energy_eV": {"r2SCAN": 0.069, "HSE06": 0.069, "PBEsol": 0.066}, "r2SCAN": {"without_the_guest": {"stacking": "cubic", "neighbours_ang": "3 S at 2.544, 1 S at 2.550", "bader_charge_e": 0.94}, "neighbours_ang": "3 S at 2.447, 1 S at 2.452", "move_off_the_site_ang": 0.01, "bader_charge_e": 0.89, "gap_on_a_mesh_that_misses_the_band_edges_eV": 2.05}}, {"height_ang": 3.8, "segregation_energy_eV": {"r2SCAN": 0.007, "HSE06": 0.008, "PBEsol": 0.009}, "r2SCAN": {"without_the_guest": {"stacking": "hexagonal", "neighbours_ang": "4 S at 2.547", "bader_charge_e": 0.94}, "neighbours_ang": "4 S at 2.450", "move_off_the_site_ang": 0.01, "bader_charge_e": 0.89, "gap_on_a_mesh_that_misses_the_band_edges_eV": 2.1}}, {"height_ang": 10.57, "segregation_energy_eV": {"r2SCAN": 0.0}, "r2SCAN": {"without_the_guest": {"stacking": "hexagonal", "neighbours_ang": "4 S at 2.546", "bader_charge_e": 0.95}, "neighbours_ang": "4 S at 2.450", "move_off_the_site_ang": 0.01, "bader_charge_e": 0.89, "gap_on_a_mesh_that_misses_the_band_edges_eV": 2.04}}, {"height_ang": -13.12, "role": "the reference", "stands_at_eV": 0.079, "r2SCAN": {"without_the_guest": {"stacking": "hexagonal", "neighbours_ang": "4 S at 2.546", "bader_charge_e": 0.95}, "neighbours_ang": "4 S at 2.450", "move_off_the_site_ang": 0.01, "bader_charge_e": 0.89, "gap_on_a_mesh_that_misses_the_band_edges_eV": 2.02}}], "clean_fault_r2SCAN": {"energy_mJ_per_m2": 12.5, "expansion_along_the_normal_ang": 0.011, "volume_for_each_site_ang3": 25.41}, "perfect_crystal_r2SCAN": {"space_group": "P6_3mc (186)", "unstrained_cell_to_which_the_indices_refer": {"a_ang": 4.164, "b_ang": 4.164, "c_ang": 6.765, "alpha": 90.0, "beta": 90.0, "gamma": 120.0}, "bulk_modulus_at_fixed_shape_and_sites_GPa": 60, "unstrained_gap_eV": 1.64}, "structures_r2SCAN": {"about": "The atoms are those nearest the guest, in Å from it, with z along the fault's normal.", "cell_ang": [[12.492, -7.212, 0.0], [0.0, 14.424, 0.0], [-2.082, -1.202, 27.071]], "at_a_height_of_0.42_ang": ["Li 0.000 0.000 0.000", "S -2.003 -1.156 -0.804", "S 0.000 2.313 -0.804", "S 2.003 -1.156 -0.804", "S 0.000 0.000 2.451", "Cd 0.000 -2.342 3.336", "Cd 2.027 1.171 3.335", "Cd -2.028 1.171 3.336", "Cd -2.070 -1.195 -3.308", "Cd 0.000 2.391 -3.308", "Cd 2.071 -1.195 -3.308", "Cd -2.072 -3.537 -0.027", "Cd 2.072 -3.537 -0.027", "Cd 2.027 3.563 -0.027", "Cd 4.099 -0.026 -0.027", "Cd -4.099 -0.026 -0.027", "Cd -2.027 3.563 -0.027"], "at_the_reference": ["Li 0.000 0.000 0.000", "S 2.003 1.157 -0.805", "S -0.001 -2.313 -0.805", "S -2.003 1.156 -0.805", "S 0.000 0.000 2.452", "Cd -0.001 -2.342 3.330", "Cd 2.028 1.171 3.331", "Cd -2.028 1.172 3.331", "Cd 2.063 1.190 -3.308", "Cd 0.000 -2.382 -3.308", "Cd -2.064 1.192 -3.308", "Cd 2.071 3.538 -0.028", "Cd 4.099 0.026 -0.028", "Cd 2.027 -3.563 -0.027", "Cd -2.028 -3.563 -0.028", "Cd -4.100 0.026 -0.028", "Cd -2.073 3.537 -0.028", "S -0.001 0.000 -4.237"]}, "run_times": ["r²SCAN relaxation of the perfect crystal, in the DFT code (4 atoms): 13 s on 8 vCPUs (AMD EPYC).", "r²SCAN relaxation of a fault, with single points of it and of the perfect crystal, in the DFT code, 2 runs (16 to 28 atoms): 48 to 84 s each on 16 vCPUs (AMD EPYC).", "a search of a guest's sites and forms on the learned potential PET-MAD (192 atoms): 58 s on 16 vCPUs (Intel Xeon).", "r²SCAN runs of the wide cell without a guest, in the DFT code, 2 runs (192 atoms): 32 to 212 s each on 16 vCPUs (AMD EPYC, Intel Xeon).", "r²SCAN relaxation and single point of a guest at one site, in the DFT code, 5 runs (192 atoms): 491 to 794 s each on 16 vCPUs (Intel Xeon, Intel Xeon 6975P-C).", "HSE06 single points on r²SCAN's structures, in the DFT code (192 atoms): 98 s on one H100.", "PBEsol search for the perfect crystal's volume, in the DFT code (4 atoms): 5 s on 8 vCPUs (AMD EPYC).", "PBEsol single points on r²SCAN's structures, in the DFT code, 4 runs (192 atoms): 184 to 440 s each on 16 vCPUs (AMD EPYC, AMD EPYC 9755, Intel Xeon, Intel Xeon 6975P-C)."]}